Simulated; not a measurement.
{"formula": "Ba4RuIr2O10", "space_group": "Cmc2_1", "property": "Bader charges", "method": {"name": "r²SCAN, with Bader's analysis of the density", "program": "our DFT code", "known_error": "In our tests on over 100 crystals, our DFT code's and VASP's mean charges of an element differed by 0.01 e in the median, and by about 0.3 e at most, in perchlorates, where our DFT code's match a calculation with all the electrons."}, "notes": ["Sites are numbered by element in the order of the structure's list, and are given only where an element's atoms differ by 0.05 e or more.", "A Bader charge is not an oxidation state: in a salt it's usually smaller, and in an alloy it also counts how the atoms share the space.", "Our own script averages the atoms' charges, and gives any maximum of the density on a bond between two like atoms of a non-metal or metalloid to those atoms.", "The values leave out spin–orbit coupling.", "The remaining notes are on the crystal's structure and ground state.", "The ground state's band edges weren't searched for again with spin–orbit coupling, so its gap with that may be too wide. The ground state's two gaps alone don't show whether spin–orbit coupling has inverted the bands.", "With spin–orbit coupling a gap in r²SCAN is usually too narrow, unless the bands are inverted, so it needn't be nearer the real one than the gap without.", "The magnetic orders were compared without spin–orbit coupling, which is strong on Ru, and can change which is lowest.", "r²SCAN can choose the wrong magnetic order, or give one to a crystal that really has none."], "caution": "The crystal's structure or ground state is in some doubt; see the notes after the results.", "values": {"mean_charges_e": {"Ba": 1.61, "Ru": 1.87, "Ir": 1.57, "O": -1.14}, "charges_of_unlike_sites_e": {"Ir1": 1.64, "Ir2": 1.49, "O1": -1.2, "O2": -1.18, "O3": -1.17, "O4": -1.15, "O5": -1.12, "O6": -1.12, "O7": -1.12}, "mean_basin_volumes_Å3": {"Ba": 22.8, "Ru": 10.0, "Ir": 11.9, "O": 12.8}}, "structure": {"cell": {"a": 5.793, "b": 13.279, "c": 13.17}, "sites": [["Ba", "4a", 0, 0.0104, 0], ["Ba", "4a", 0, 0.2121, 0.2458], ["Ba", "4a", 0, 0.2849, 0.524], ["Ba", "4a", 0, 0.4918, 0.771], ["Ru", "4a", 0, 0.3749, 0.0347], ["Ir", "4a", 0, 0.1274, 0.736], ["Ir", "4a", 0, 0.2505, 0.8848], ["O", "4a", 0, 0.021, 0.229], ["O", "4a", 0, 0.2145, 0.0353], ["O", "4a", 0, 0.2879, 0.7337], ["O", "4a", 0, 0.4823, 0.5336], ["O", "8b", 0.2321, 0.1388, 0.8517], ["O", "8b", 0.2295, 0.3616, 0.9196], ["O", "8b", 0.2485, 0.1318, 0.6312]], "relaxed_in": "r²SCAN", "starting_structure": "a guess, made by putting other elements into another crystal's structure, and relaxing or resizing it with learned potentials"}, "ground_state": {"method": "r²SCAN", "program": "our DFT code", "energy_above_hull_meV_per_atom": 0, "magnetic_order": "ferromagnetic", "kind_of_order_is_decided_in_this_method": false}, "notes_on_the_results": {"notes": ["The remaining notes are on the crystal's structure and ground state.", "The magnetic order is undecided, since the lowest states are too close to rank with confidence.", "Without a U, the gap in r²SCAN of a compound with moments on an open d shell can be several times too narrow."]}, "run_times": {"this_property": ["Our DFT code, r²SCAN single point with Bader charges (34 atoms, 80 k-points, spin-polarised): 2.0 min on 16 vCPUs (AMD EPYC)."]}}